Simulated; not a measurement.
{"material": "P4/nmm SnO(001) on I4mm BaSrTi₂O₆(110) [perovskite (100)]", "family": "junctions of semiconductors and insulators", "design": {"substrate": "BaSrTi2O6", "film": "SnO", "fit": 1}, "method": "One abrupt interface between two stoichiometric slabs in vacuum, at 0 K, with the film strained to the substrate. Indices are on the axes of each space group's standard setting. Each crystal was relaxed beforehand in r²SCAN+rVV10 in VASP. The learned potential PET-MAD ranked its faces and endings, and with D3 chose the arrangement, and but for magnetic metals and some other magnets set the film's thinning and inner displacements and each slab's far face, which DFT holds as they are. r²SCAN+rVV10 in our DFT code (PAW, 480 eV, dipole correction) relaxed up to 6 Å on each side of the interface, and the same atoms of each slab alone, for up to three pairs of endings. The values are those of the pair with the highest work of separation less the cost of its two cuts, which is the potential's less what the bare slabs gain in DFT. Band edges are those of the unstrained bulk crystals in HSE06, plus any spin–orbit shift from r²SCAN in VASP, lined up by the atoms' potentials in each slab's middle, and followed to the interface along any field there.", "check_against_measurements": {"summary": "The valence offsets were compared with published measurements on 103 pairs, whatever face was measured, and the conduction offsets on 40, many of them derived from measured gaps. They were 0.91 and 0.93 eV off (root mean square). Half of the valence offsets were within 0.38 eV, but 19 missed by over 1 eV, and the worst by 3.9 eV. Sorted afterwards, those with a face that is said to be made neutral by a partly filled plane, or with a warning of a field, did no better than predicting no change, and those with a gap of over 6 eV were about 1.2 eV off. The work and the dipole are unchecked. About a fifth of the library was added after this comparison: most of its magnets, ordered alloys and semimetals, every crystal of over 24 atoms, and those with Pr, Nd or a noble gas.", "properties": {"valence offset": {"bar": "missed, with a mean error in a change of 0.92 eV, against a bar of 0.35 and 1.76 for predicting no change", "least_change_taken_as_resolved": "0.95 eV"}, "conduction offset": {"bar": "missed, with a mean error in a change of 0.70 eV, against a bar of 0.35 and 1.42 for predicting no change", "least_change_taken_as_resolved": "0.95 eV"}}}, "known_limit": "Our DFT code often warns that a k-mesh, which is shifted off Γ, lacks the crystal's symmetry. For 107 bulk crystals with that warning, the HSE06 gaps were within 0.1 eV of VASP's. Its effect on the slabs is untested.", "warnings": ["BaSrTi₂O₆ is a small ordered cell, which stands for a crystal whose mixed atoms are usually disordered. Its gap and band edges may differ from a random one's by a few tenths of an eV.", "Nothing tests how far the two crystals would react in time, or whether this interface could be grown. Other faces, endings or oxygen contents can give very different values."], "caution": "Some of these results are doubtful; see the notes after them.", "substrate": {"formula": "BaSrTi2O6", "space_group": "I4mm", "lattice_lengths_A": [5.577, 5.577, 7.928], "face": "(110)", "cells_in_the_ending": 1, "outer_planes_before_relaxing": "Ti₂O₄, BaSrO₂ at 2.0 Å", "on_the_relaxed_bare_face": "each element's outermost atom lies at a depth of 0.0 Å for O, 0.1 Å for Ti, 1.8 Å for Sr and 1.9 Å for Ba", "hse06_gap_eV": 3.31, "r2scan_rvv10_gap_without_spin_orbit_coupling_eV": 2.23, "spin_orbit_coupling_included": true, "bare_ionisation_energy_eV": 7.31, "bare_electron_affinity_eV": 4.01}, "film": {"formula": "SnO", "space_group": "P4/nmm", "lattice_lengths_A": [3.797, 3.797, 4.771], "face": "(001)", "cells_in_the_ending": 1, "outer_planes_before_relaxing": "Sn, O₂ at 1.2 Å, Sn at 2.3 Å", "on_the_relaxed_bare_face": "each element's outermost atom lies at a depth of 0.0 Å for Sn and 0.9 Å for O", "note": "The lattice lengths are the unstrained crystal's, and the bare levels the strained film's.", "hse06_gap_eV": 0.24, "r2scan_rvv10_gap_without_spin_orbit_coupling_eV": -0.01, "spin_orbit_coupling_included": true, "bare_ionisation_energy_eV": 4.2, "bare_electron_affinity_eV": 3.96}, "fit": "2 cells of SnO(001) on 1 of BaSrTi₂O₆(110), with [1-10] along [1-11], in 31.3 Å² and 90 atoms; the film is strained by +4.4% and +3.9% in the plane and −1.0% along its normal", "values": {"valence_offset_eV": 2.05, "conduction_offset_eV": -1.01, "work_of_separation_J_per_m2": 0.59, "shortest_distance_across_A": 3.01, "interface_dipole_eV": -1.06, "alignment": "straddling (type I), with the lower conduction edge in SnO and the higher valence edge in SnO"}, "standard_errors": {}, "definitions": {"valence_offset_eV": "The film's valence edge less the substrate's.", "conduction_offset_eV": "The film's conduction edge less the substrate's.", "work_of_separation_J_per_m2": "The energy to part the interface into two relaxed slabs, with the film still strained.", "shortest_distance_across_A": "The shortest distance between an atom of the substrate and one of the film.", "interface_dipole_eV": "How far joining raises the film's levels against the substrate's, from where a common vacuum level puts them."}, "search": ["the learned potential PET-MAD, with D3's dispersion, relaxed 32 placings of 2 pairs of endings, and has a work of separation of 0.56 J/m² for this one", "BaSrTi₂O₆ ends, before relaxing and in one cell of its face, in Ti₂O₄, BaSrO₂ at 2.0 Å", "SnO ends, before relaxing and in one cell of its face, in Sn, O₂ at 1.2 Å, Sn at 2.3 Å", "BaSrTi₂O₆'s indices are on its ordered cell's axes, and its (110) is the (100) face of its parent perovskite"], "other_endings": ["in the same DFT with BaSrTi₂O₆ ending in BaSrO₂, Ti₂O₄ at 2.0 Å, which ranks 0.32 J/m² behind: valence offset +0.20 eV, conduction offset −2.86 eV, dipole +0.24 eV and work of separation 0.29 J/m², with a bare ionisation energy of 4.17 eV for BaSrTi₂O₆ and Sn–Ba nearest across (its joined cell's furthest atom, of Sr, moved 0.27 Å; less sure, for a field in a slab and charge in r²SCAN's own bands)"], "bonding": "shortest distance across 3.01 Å (Sn–Ti, the film's atom first); contacts within 1.17 times their covalent radii and 0.7 Å of both atoms' shortest: Sn–Ti 6.4 per nm² at 3.01 Å", "structure": {"cell_A": [[5.592, 0.0, 0.0], [-0.029, 5.591, 0.0], [0.0, 0.0, 56.0]], "symbols": "Ba Sr O O O Ti Ti O O O Ba Sr O O O Ti Ti O O O Ba Sr O O O Ti Ti O O O Ba Sr O O O Ti Ti O O O Ba Sr O O O Ti Ti O O O Sn O O Sn Sn O O Sn Sn O O Sn Sn O O Sn Sn O O Sn Sn O O Sn Sn O O Sn Sn O O Sn Sn O O Sn Sn O O Sn", "substrate_atoms": 50, "positions_from_the_learned_potential_A": [[2.77, 2.82, 7.03], [0.0, 0.01, 7.32], [2.72, 0.03, 7.04], [5.54, 2.87, 7.04], [1.34, 4.23, 8.99], [2.79, 0.01, 8.94], [-0.01, 2.8, 8.94], [4.12, 4.24, 8.97], [1.35, 1.45, 8.97], [4.15, 1.43, 8.95], [5.57, 0.02, 11.0], [2.78, 2.81, 10.99], [5.51, 2.84, 10.97], [2.75, 0.06, 10.97], [4.13, 1.45, 12.92], [-0.01, 2.79, 12.93], [2.77, 5.59, 12.93], [1.33, 1.46, 12.93], [4.11, 4.25, 12.93], [1.32, 4.25, 12.93], [2.76, 2.82, 14.9], [5.58, 0.01, 14.9], [2.74, 0.05, 14.9], [5.53, 2.85, 14.9], [1.32, 4.25, 16.87], [2.77, 5.59, 16.87], [-0.01, 2.79, 16.87], [4.11, 4.25, 16.87], [1.33, 1.46, 16.87], [4.13, 1.45, 16.88], [5.57, 0.02, 18.84], [2.77, 2.8, 18.84], [5.52, 2.84, 18.84], [2.75, 0.06, 18.84], [4.15, 1.48, 20.8], [5.55, 2.75, 20.8], [2.74, 5.54, 20.8], [1.34, 1.49, 20.8], [4.11, 4.27, 20.81], [1.34, 4.27, 20.81], [2.75, 2.8, 22.83], [5.53, 5.56, 22.9], [2.75, 0.07, 22.77], [5.54, 2.88, 22.77], [1.34, 4.32, 24.75], [2.74, 5.51, 24.66], [5.54, 2.71, 24.66], [4.12, 4.33, 24.74], [1.31, 1.5, 24.74], [4.17, 1.5, 24.75], [5.55, 0.15, 48.97], [4.15, 1.54, 47.87], [4.13, 4.34, 47.86], [2.76, 0.15, 46.76], [5.54, 0.14, 44.12], [4.14, 1.53, 43.02], [4.12, 4.33, 43.01], [2.75, 0.14, 41.91], [5.54, 0.14, 39.39], [4.14, 1.53, 38.3], [4.12, 4.33, 38.29], [2.75, 0.14, 37.19], [5.54, 0.14, 34.67], [4.14, 1.53, 33.57], [4.12, 4.33, 33.57], [2.75, 0.14, 32.47], [5.55, 0.15, 29.84], [4.14, 1.54, 28.73], [4.13, 4.33, 28.72], [2.76, 0.16, 27.66], [2.74, 2.94, 48.97], [1.34, 4.34, 47.87], [1.35, 1.55, 47.86], [5.54, 2.94, 46.76], [2.73, 2.93, 44.12], [1.33, 4.33, 43.02], [1.34, 1.53, 43.01], [5.53, 2.93, 41.91], [2.73, 2.93, 39.39], [1.33, 4.33, 38.3], [1.34, 1.53, 38.29], [5.53, 2.93, 37.19], [2.73, 2.93, 34.67], [1.33, 4.33, 33.57], [1.34, 1.53, 33.57], [5.53, 2.93, 32.47], [2.74, 2.94, 29.84], [1.33, 4.33, 28.73], [1.35, 1.54, 28.72], [5.54, 2.95, 27.66]], "relaxed_positions_A": [[2.77, 2.82, 7.03], [0.0, 0.01, 7.32], [2.72, 0.03, 7.04], [5.54, 2.87, 7.04], [1.34, 4.23, 8.99], [2.79, 0.01, 8.94], [-0.01, 2.8, 8.94], [4.12, 4.24, 8.97], [1.35, 1.45, 8.97], [4.15, 1.43, 8.95], [5.57, 0.02, 11.0], [2.78, 2.81, 10.99], [5.51, 2.84, 10.97], [2.75, 0.06, 10.97], [4.13, 1.45, 12.92], [-0.01, 2.79, 12.93], [2.77, 5.59, 12.93], [1.33, 1.46, 12.93], [4.11, 4.25, 12.93], [1.32, 4.25, 12.93], [2.76, 2.82, 14.9], [5.58, 0.01, 14.9], [2.74, 0.05, 14.9], [5.53, 2.85, 14.9], [1.32, 4.25, 16.87], [2.77, 5.59, 16.87], [-0.01, 2.79, 16.87], [4.11, 4.25, 16.87], [1.33, 1.46, 16.87], [4.13, 1.45, 16.88], [5.57, 0.02, 18.84], [2.77, 2.8, 18.84], [5.52, 2.84, 18.84], [2.75, 0.06, 18.84], [4.15, 1.48, 20.8], [5.56, 2.74, 20.79], [2.74, 5.54, 20.79], [1.34, 1.49, 20.8], [4.11, 4.27, 20.81], [1.34, 4.27, 20.82], [2.75, 2.8, 22.84], [5.53, 5.56, 22.91], [2.75, 0.07, 22.78], [5.53, 2.88, 22.78], [1.34, 4.32, 24.76], [2.74, 5.51, 24.66], [5.55, 2.71, 24.66], [4.12, 4.32, 24.75], [1.31, 1.49, 24.76], [4.17, 1.5, 24.77], [5.56, 0.17, 48.75], [4.15, 1.57, 47.65], [4.14, 4.36, 47.65], [2.76, 0.17, 46.54], [5.55, 0.16, 43.9], [4.14, 1.55, 42.8], [4.13, 4.35, 42.8], [2.75, 0.16, 41.7], [5.55, 0.16, 39.18], [4.14, 1.55, 38.08], [4.13, 4.35, 38.08], [2.75, 0.16, 36.98], [5.55, 0.16, 34.46], [4.14, 1.55, 33.36], [4.13, 4.35, 33.36], [2.75, 0.16, 32.26], [5.55, 0.16, 29.83], [4.14, 1.55, 28.74], [4.13, 4.35, 28.73], [2.75, 0.17, 27.65], [2.75, 2.97, 48.75], [1.34, 4.36, 47.65], [1.35, 1.57, 47.65], [5.54, 2.96, 46.54], [2.74, 2.95, 43.9], [1.33, 4.35, 42.8], [1.35, 1.55, 42.8], [5.53, 2.95, 41.7], [2.74, 2.95, 39.18], [1.33, 4.35, 38.08], [1.35, 1.55, 38.08], [5.53, 2.95, 36.98], [2.74, 2.95, 34.46], [1.33, 4.35, 33.36], [1.35, 1.55, 33.36], [5.53, 2.95, 32.26], [2.74, 2.95, 29.83], [1.33, 4.35, 28.74], [1.35, 1.55, 28.73], [5.53, 2.97, 27.65]], "largest_force_eV_per_A": 0.063}, "notes_on_the_results": {"warnings": ["r²SCAN all but closes SnO's gap, so its edges are less sure."]}, "run_times": ["structure search with the learned potential PET-MAD and D3 (90 atoms): 239 s on 16 vCPUs (AMD EPYC).", "r²SCAN+rVV10 potentials and edges of a bulk crystal in our DFT code, 2 runs (4 to 10 atoms): 7 to 10 s each on 16 vCPUs (AMD EPYC, Intel Xeon).", "HSE06 band edges of a bulk crystal in our DFT code, 2 runs (4 to 10 atoms): 8 to 11 s each on 16 vCPUs (AMD EPYC).", "r²SCAN+rVV10 relaxation of a slab in our DFT code, 5 runs (40 to 90 atoms): 112 to 521 s each on 16 vCPUs (AMD EPYC, Intel Xeon).", "r²SCAN+rVV10 single point of a slab in our DFT code, 5 runs (40 to 90 atoms): 15 to 84 s each on 16 vCPUs (AMD EPYC, Intel Xeon)."]}